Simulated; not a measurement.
{"formula": "Sc2MgIn5", "space_group": "Pbam", "property": "plasma frequency and Fermi velocity", "method": {"name": "r²SCAN", "program": "The DFT code and BoltzTraP2 26.3.1", "known_error": "In our tests on 28 metals, its plasma frequencies missed the measured ones by 13% in the median and were mostly too high, most of all in the magnets Fe and FeSn, at 1.7 and 2.6 times the measured."}, "notes": ["BoltzTraP2 interpolated the bands from 4960 irreducible k-points. The sums over the Fermi surface are at 300 K, without spin–orbit coupling. The plasma frequency is Drude's, unscreened. All electrons are taken to have one mean free path λ, which isn't calculated. Correlations that make electrons heavier are left out."], "structure": {"cell": {"a": 6.289, "b": 12.583, "c": 4.477}, "sites": [["Sc", "4g", 0.2355, 0.3699, 0], ["Mg", "2b", 0, 0, 0.5], ["In", "2d", 0, 0.5, 0.5], ["In", "4g", 0.2344, 0.1188, 0], ["In", "4h", 0.0127, 0.7548, 0.5]], "relaxed_in": "r²SCAN", "starting_structure": "a guess, made by putting other elements into another crystal's structure, and relaxing or resizing it with learned potentials"}, "values": {"plasma_frequency_eV": 4.62, "rms_fermi_velocity_1e5_m_per_s": 7.06, "resistivity_times_mean_free_path_1e-16_ohm_m2": 17.5, "lowest_plasma_frequency_eV": 4.3, "highest_plasma_frequency_eV": 4.82, "resistivity_times_mean_free_path_along_best_axis_1e-16_ohm_m2": 15.4, "resistivity_times_mean_free_path_along_worst_axis_1e-16_ohm_m2": 20.4}, "ground_state": {"method": "r²SCAN", "program": "dft", "energy_above_hull_meV_per_atom": 0, "magnetic_order": "none"}, "notes_on_the_results": {"notes": ["The plasma frequency is 4.82 eV along c, 4.70 along a and 4.30 along b, with a root mean square of 4.62. On their own k-mesh, these sums have 0.36 states per eV and atom at the Fermi level.", "The resistivity times λ is 15.4 × 10⁻¹⁶ Ω m² along c, 17.4 along a and 20.4 along b, with a harmonic mean of 17.5."]}, "run_times": {"this_property": ["r²SCAN single point with band energies, 13 runs (16 atoms, 140 k-points): from 13 s (bands at 50 k-points) to 1.8 min (bands at 1,653 k-points) on 16 vCPUs (AMD EPYC), summing to 12 min.", "BoltzTraP2, band interpolation and Boltzmann transport, 5 runs (16 atoms): from 4 s (7 bands, 50 irreducible k-points) to 17 s (8 bands, 1,815 irreducible k-points) on 4 vCPUs (Intel Xeon), summing to 40 s.", "BoltzTraP2, band interpolation and Boltzmann transport (16 atoms, 8 bands, 4,960 irreducible k-points): 1.7 min on 32 vCPUs (AMD EPYC).", "Together these used 4.1 vCPU-hours."]}}